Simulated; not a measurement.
{"series": "Ni at the Σ9 (221)[1-10] symmetric tilt boundary of fcc metals", "what_changes": "the host", "about": "These values are gathered from the members' own records, and the series may have further members that aren't given here. A pair of members is compared in the methods that have both. The methods disagree on it if two put it in opposite orders, each by more than any stated margin, and it's otherwise too close to tell if one is within that margin. Signs are counted likewise. A percentage is null where the mean size is within the margin. Agreement between methods doesn't show that they're right.", "quantities": [{"quantity": "segregation energy, in eV: the guest's lowest form at the boundary less its lowest in the bulk, so negative where it's bound", "methods_and_checks": ["r²SCAN relaxations, from a learned potential's search, with the other methods as single points on those structures, scaled to their own lattices. They're at 0 K, with one guest in a small periodic cell. In our tests on 14 cases in metals, twice the area moved the lowest segregation energy by 0.04 eV on average (6% of the mean size, and at most 0.20 eV), and the change in the work of separation by 0.05 eV on average (5% of the mean size, and at most 0.39 eV). Harder searches on other potentials found a form over 0.05 eV lower, in the bulk or at the boundary, in none of 40 random cases, and on the faces in 1 of 40. This sort missed its lab check, of segregation energies in metals. Differences between guests' enthalpies in one metal were off by 0.43 eV, or 139% of their measured size. The median of three of our higher-energy boundaries stood for a polycrystal. Ours is the lowest site's energy at 0 K, while a measurement is made hot, and averages over many sites."], "members": [{"member": "Cu", "r²SCAN": 0.0, "PBEsol": 0.0, "RPBE": 0.0}, {"member": "Rh", "note": "In PBEsol, at the boundary, there's no value. Another form or spin state lies over 0.05 eV below r²SCAN's lowest there, in that method.", "r²SCAN": -0.1, "RPBE": -0.1}, {"member": "Ag", "r²SCAN": -0.05, "PBEsol": -0.05, "RPBE": -0.04}], "agreement": {"margin": 0.05, "all methods": {"on_each_member's_sign": {"agree": 1, "disagree": 0, "too_close_to_tell": 2}, "on_each_pair's_order": {"agree": 1, "disagree": 0, "too_close_to_tell": 2}}, "RPBE against r²SCAN": {"on_each_member's_sign": {"agree": 1, "disagree": 0, "too_close_to_tell": 2}, "on_each_pair's_order": {"agree": 1, "disagree": 0, "too_close_to_tell": 2}, "mean_difference": 0.00333, "mean_absolute_difference_as_percent_of_the_mean_size": 6.7, "mean_absolute_difference_in_changes_between_members_as_percent_of_their_mean_size": 10.0}, "PBEsol against r²SCAN": {"on_each_member's_sign": {"agree": 0, "disagree": 0, "too_close_to_tell": 2}, "on_each_pair's_order": {"agree": 0, "disagree": 0, "too_close_to_tell": 1}, "mean_difference": 0.0, "mean_absolute_difference_as_percent_of_the_mean_size": null, "mean_absolute_difference_in_changes_between_members_as_percent_of_their_mean_size": null}}}, {"quantity": "change in the ideal work of separation, in eV for each guest, when the boundary is parted into two free faces, with the guest in its lowest form on or just under either face", "methods_and_checks": ["r²SCAN relaxations, from a learned potential's search, with the other methods as single points on those structures, scaled to their own lattices. They're at 0 K, with one guest in a small periodic cell. In our tests on 14 cases in metals, twice the area moved the lowest segregation energy by 0.04 eV on average (6% of the mean size, and at most 0.20 eV), and the change in the work of separation by 0.05 eV on average (5% of the mean size, and at most 0.39 eV). Harder searches on other potentials found a form over 0.05 eV lower, in the bulk or at the boundary, in none of 40 random cases, and on the faces in 1 of 40. This sort passed its lab check, of the sign of a guest's effect on cohesion in metals. Most of those measurements are loose, and the size of the change is unchecked."], "members": [{"member": "Cu", "r²SCAN": 0.03, "PBEsol": 0.03, "RPBE": 0.03}, {"member": "Rh", "note": "In PBEsol, at the boundary, there's no value. Another form or spin state lies over 0.05 eV below r²SCAN's lowest there, in that method. In r²SCAN, on the faces, the cell without the guest is magnetic, which may be an artefact.", "r²SCAN": -0.23, "RPBE": -0.14}, {"member": "Ag", "r²SCAN": 0.07, "PBEsol": 0.07, "RPBE": 0.05}], "agreement": {"margin": 0.05, "all methods": {"on_each_member's_sign": {"agree": 1, "disagree": 0, "too_close_to_tell": 2}, "on_each_pair's_order": {"agree": 2, "disagree": 0, "too_close_to_tell": 1}}, "RPBE against r²SCAN": {"on_each_member's_sign": {"agree": 1, "disagree": 0, "too_close_to_tell": 2}, "on_each_pair's_order": {"agree": 2, "disagree": 0, "too_close_to_tell": 1}, "mean_difference": 0.0233, "mean_absolute_difference_as_percent_of_the_mean_size": 33.3, "mean_absolute_difference_in_changes_between_members_as_percent_of_their_mean_size": 36.7}, "PBEsol against r²SCAN": {"on_each_member's_sign": {"agree": 1, "disagree": 0, "too_close_to_tell": 1}, "on_each_pair's_order": {"agree": 0, "disagree": 0, "too_close_to_tell": 1}, "mean_difference": 0.0, "mean_absolute_difference_as_percent_of_the_mean_size": null, "mean_absolute_difference_in_changes_between_members_as_percent_of_their_mean_size": null}}}]}